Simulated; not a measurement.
{"series": "Single impacts of Ar at 50 eV on Si(100), along the normal, aimed at point 1 of an evenly scattered sequence", "what_changes": "the surface's ending or coverage, and with it the atoms at the aim", "about": "These values are gathered from the members' own records, and the series may have further members that aren't given here. A pair of members is compared in the methods that have both. The methods disagree on it if two put it in opposite orders, each by more than any stated margin, and it's otherwise too close to tell if one is within that margin. Signs are counted likewise. A percentage is null where the mean size is within the margin. Agreement between methods doesn't show that they're right.", "quantities": [{"quantity": "the share of its energy that the projectile takes away, in %", "methods_and_checks": ["Each value is from one trajectory of a neutral atom into a slab at rest, by Born–Oppenheimer dynamics in VASP in the functional that is named. It hasn't been checked against measurements. The periodic cells are small, which can change what leaves and the damage. Such cells were tested against much larger ones with Ar, on a learned potential. Where either cell lost an atom off its top, both lost as many in about 70%. The counts of broken bonds differed by 28% of their mean. Bonds are judged by distance."], "members": [{"member": "Si(100)-(2×1), with one Br on each dimer atom", "note": "In r²SCAN: The Ar is reflected, and keeps 1.61 eV (3.2% of its energy). Knocked off the top: Br. Once relaxed, atoms of the slab that have moved by over 1 Å: 1 Br (it began 2.1 Å above the host's top). The furthest move is 6.00 Å. Bonds between its remaining atoms that are broken: 1 Si–Br. New ones: 1 Si–Br (2.52 Å).", "r²SCAN": 3.2}, {"member": "Si(100)-(2×1), with one Cl on each dimer atom", "note": "In r²SCAN: The Ar hasn't left by the end, when it's 3.3 Å beneath the host's top, with 0.0 eV of kinetic energy. Knocked out through the back: Si. The impact reaches the slab's back, so the slab wasn't relaxed. Its own record lists a doubt.", "r²SCAN": 0.0}, {"member": "Si(100)-(2×1), with one F on each dimer atom", "note": "In r²SCAN: The Ar is still trapped at the end, and once relaxed lies 2.5 Å beneath the host's top, 2.58 Å from the nearest Si. Nothing leaves within 560 fs. Once relaxed, atoms of the slab that have moved by over 1 Å: 3 Si (the deepest began 3.8 Å beneath the host's top). The furthest move is 1.35 Å. Bonds between its remaining atoms that are broken: 3 Si–Si. New ones: 2 Si–Si (2.34 to 2.47 Å).", "r²SCAN": 0.0}, {"member": "Si(100)-(2×1), with one H on each dimer atom", "note": "In r²SCAN: The Ar hasn't left by the end, when it's 3.2 Å beneath the host's top, with 0.0 eV of kinetic energy. Knocked out through the back: Si. The impact reaches the slab's back, so the slab wasn't relaxed. Its own record lists a doubt.", "r²SCAN": 0.0}, {"member": "bare Si(100), with buckled dimers (p(2×2))", "note": "In r²SCAN: The Ar is reflected, and keeps 3.41 eV (6.8% of its energy). Nothing else leaves within 429 fs. Once relaxed, atoms of the slab that have moved by over 1 Å: 11 Si (the deepest began 4.1 Å beneath the host's top), of which 2 took a like atom's place. The furthest move is 4.57 Å. Bonds between its remaining atoms that are broken: 11 Si–Si. New ones: 22 Si–Si (2.36 to 2.72 Å). Its own record lists a doubt.", "r²SCAN": 6.8}, {"member": "Si(100)-(2×1), with one H on each dimer atom, after adding 5.1 HF per nm²", "note": "In r²SCAN: The Ar hasn't left by the end, when it's 4.9 Å beneath the host's top, with 0.1 eV of kinetic energy. Nothing leaves within 485 fs. The impact reaches the slab's back, so the slab wasn't relaxed. Its own record lists a doubt.", "r²SCAN": 0.0}, {"member": "bare Si(100), with buckled dimers (p(2×2)), after adding 10.2 Cl per nm²", "note": "In r²SCAN: The Ar is reflected, and keeps 1.41 eV (2.8% of its energy). Nothing else leaves within 704 fs. Once relaxed, atoms of the slab that have moved by over 1 Å: 4 Si and 3 Cl (the deepest began 5.3 Å beneath the host's top), of which 1 took a like atom's place (1 with no change of bonds, as when a group turns). The furthest move is 3.97 Å. Bonds between its remaining atoms that are broken: 7 Si–Si and 1 Si–Cl. New ones: 6 Si–Si and 1 Si–Cl (2.05 to 2.56 Å). Its own record lists a doubt.", "r²SCAN": 2.8}, {"member": "bare Si(100), with buckled dimers (p(2×2)), after adding 13.5 F per nm²", "note": "In r²SCAN: The Ar is reflected, and keeps 1.52 eV (3.0% of its energy). Knocked off the top: SiF₂. Once relaxed, atoms of the slab that have moved by over 1 Å: 3 Si and 11 F (the deepest began 2.4 Å beneath the host's top), of which 5 took a like atom's place (5 with no change of bonds, as when a group turns). The furthest move is 6.68 Å. Bonds between its remaining atoms that are broken: 4 Si–Si and 2 Si–F. New ones: 6 Si–Si and 2 Si–F (1.64 to 2.75 Å). Its own record lists a doubt.", "r²SCAN": 3.0}]}, {"quantity": "the projectile's greatest depth beneath the top layer of Si atoms, in Å", "methods_and_checks": ["Each value is from one trajectory of a neutral atom into a slab at rest, by Born–Oppenheimer dynamics in VASP in the functional that is named. It hasn't been checked against measurements. That layer's height is the one above which the slab at rest has about one such atom per 30 Å²."], "members": [{"member": "Si(100)-(2×1), with one Br on each dimer atom", "note": "Its highest Si, which is bonded to 3 Si and 1 Br, lies 0.0 Å above that layer, and its highest atom of any kind 2.1 Å.", "r²SCAN": -0.45}, {"member": "Si(100)-(2×1), with one Cl on each dimer atom", "note": "Its highest Si, which is bonded to 3 Si and 1 Cl, lies 0.0 Å above that layer, and its highest atom of any kind 1.9 Å. Its own record lists a doubt.", "r²SCAN": 3.83}, {"member": "Si(100)-(2×1), with one F on each dimer atom", "note": "Its highest Si, which is bonded to 3 Si and 1 F, lies 0.0 Å above that layer, and its highest atom of any kind 1.5 Å.", "r²SCAN": 4.61}, {"member": "Si(100)-(2×1), with one H on each dimer atom", "note": "Its highest Si, which is bonded to 3 Si and 1 H, lies 0.0 Å above that layer, and its highest atom of any kind 1.4 Å. Its own record lists a doubt.", "r²SCAN": 3.74}, {"member": "bare Si(100), with buckled dimers (p(2×2))", "note": "Its highest Si, which is bonded to 3 Si, lies 0.0 Å above that layer, and its highest atom of any kind 0.0 Å. Its own record lists a doubt.", "r²SCAN": 2.77}, {"member": "Si(100)-(2×1), with one H on each dimer atom, after adding 5.1 HF per nm²", "note": "Its highest Si, which is bonded to 1 Si and 3 H, lies 1.5 Å above that layer, and its highest atom of any kind 2.5 Å. Its own record lists a doubt.", "r²SCAN": 4.14}, {"member": "bare Si(100), with buckled dimers (p(2×2)), after adding 10.2 Cl per nm²", "note": "Its highest Si, which is bonded to 1 Si and 3 Cl, lies 2.8 Å above that layer, and its highest atom of any kind 3.8 Å. Its own record lists a doubt.", "r²SCAN": 3.18}, {"member": "bare Si(100), with buckled dimers (p(2×2)), after adding 13.5 F per nm²", "note": "Its highest Si, which is bonded to 2 Si and 2 F, lies 0.2 Å above that layer, and its highest atom of any kind 1.2 Å. Its own record lists a doubt.", "r²SCAN": 0.07}]}, {"quantity": "the greatest kinetic energy of any of the slab's atoms, in eV", "methods_and_checks": ["Each value is from one trajectory of a neutral atom into a slab at rest, by Born–Oppenheimer dynamics in VASP in the functional that is named. It hasn't been checked against measurements."], "members": [{"member": "Si(100)-(2×1), with one Br on each dimer atom", "r²SCAN": 18.78}, {"member": "Si(100)-(2×1), with one Cl on each dimer atom", "note": "Its own record lists a doubt.", "r²SCAN": 36.35}, {"member": "Si(100)-(2×1), with one F on each dimer atom", "r²SCAN": 26.3}, {"member": "Si(100)-(2×1), with one H on each dimer atom", "note": "Its own record lists a doubt.", "r²SCAN": 36.47}, {"member": "bare Si(100), with buckled dimers (p(2×2))", "note": "Its own record lists a doubt.", "r²SCAN": 12.03}, {"member": "Si(100)-(2×1), with one H on each dimer atom, after adding 5.1 HF per nm²", "note": "Its own record lists a doubt.", "r²SCAN": 12.78}, {"member": "bare Si(100), with buckled dimers (p(2×2)), after adding 10.2 Cl per nm²", "note": "Its own record lists a doubt.", "r²SCAN": 6.78}, {"member": "bare Si(100), with buckled dimers (p(2×2)), after adding 13.5 F per nm²", "note": "Its own record lists a doubt.", "r²SCAN": 18.5}]}, {"quantity": "the potential energy at the step with the greatest force on the projectile, in eV", "methods_and_checks": ["Single points in VASP on structures from one r²SCAN trajectory for each member, counted from the slab at rest and the projectile far away. All the methods share those structures, and what an impact leaves is partly chance, so their agreement doesn't make a jump between members a trend. No such energy has been checked against a measurement."], "members": [{"member": "Si(100)-(2×1), with one Br on each dimer atom", "r²SCAN": 22.55, "r²SCAN+rVV10": 22.38, "PBEsol": 21.35, "RPBE": 22.67}, {"member": "Si(100)-(2×1), with one Cl on each dimer atom", "note": "Its own record lists a doubt.", "r²SCAN": 24.5, "r²SCAN+rVV10": 24.32, "PBEsol": 23.48, "RPBE": 25.09}, {"member": "Si(100)-(2×1), with one F on each dimer atom", "r²SCAN": 23.48, "r²SCAN+rVV10": 23.28, "PBEsol": 22.31, "RPBE": 24.09}, {"member": "Si(100)-(2×1), with one H on each dimer atom", "note": "Its own record lists a doubt.", "r²SCAN": 24.43, "r²SCAN+rVV10": 24.25, "PBEsol": 23.41, "RPBE": 24.98}, {"member": "bare Si(100), with buckled dimers (p(2×2))", "note": "Its own record lists a doubt.", "r²SCAN": 15.59, "r²SCAN+rVV10": 15.42, "PBEsol": 14.68, "RPBE": 16.06}, {"member": "Si(100)-(2×1), with one H on each dimer atom, after adding 5.1 HF per nm²", "note": "Its own record lists a doubt.", "r²SCAN": 16.11, "r²SCAN+rVV10": 15.92, "PBEsol": 15.29, "RPBE": 16.47}, {"member": "bare Si(100), with buckled dimers (p(2×2)), after adding 10.2 Cl per nm²", "note": "Its own record lists a doubt.", "r²SCAN": 10.74, "r²SCAN+rVV10": 10.55, "PBEsol": 9.88, "RPBE": 11.18}, {"member": "bare Si(100), with buckled dimers (p(2×2)), after adding 13.5 F per nm²", "note": "Its own record lists a doubt.", "r²SCAN": 16.36, "r²SCAN+rVV10": 16.23, "PBEsol": 15.74, "RPBE": 16.78}], "agreement": {"margin": 0.2, "all methods": {"on_each_member's_sign": {"agree": 8, "disagree": 0}, "on_each_pair's_order": {"agree": 27, "disagree": 0, "too_close_to_tell": 1}}, "r²SCAN+rVV10 against r²SCAN": {"on_each_member's_sign": {"agree": 8, "disagree": 0}, "on_each_pair's_order": {"agree": 27, "disagree": 0, "too_close_to_tell": 1}, "mean_difference": -0.176, "mean_absolute_difference_as_percent_of_the_mean_size": 0.9, "mean_absolute_difference_in_changes_between_members_as_percent_of_their_mean_size": 0.4}, "PBEsol against r²SCAN": {"on_each_member's_sign": {"agree": 8, "disagree": 0}, "on_each_pair's_order": {"agree": 27, "disagree": 0, "too_close_to_tell": 1}, "mean_difference": -0.952, "mean_absolute_difference_as_percent_of_the_mean_size": 5.0, "mean_absolute_difference_in_changes_between_members_as_percent_of_their_mean_size": 3.8}, "RPBE against r²SCAN": {"on_each_member's_sign": {"agree": 8, "disagree": 0}, "on_each_pair's_order": {"agree": 27, "disagree": 0, "too_close_to_tell": 1}, "mean_difference": 0.445, "mean_absolute_difference_as_percent_of_the_mean_size": 2.3, "mean_absolute_difference_in_changes_between_members_as_percent_of_their_mean_size": 3.0}}}, {"quantity": "the lasting energy of the relaxed slab and of all that left it, in eV", "methods_and_checks": ["Single points in VASP on structures from one r²SCAN trajectory for each member, counted from the slab at rest and the projectile far away. All the methods share those structures, and what an impact leaves is partly chance, so their agreement doesn't make a jump between members a trend. No such energy has been checked against a measurement. The periodic cells are small, which can change what leaves and the damage. Such cells were tested against much larger ones with Ar, on a learned potential. Where either cell lost an atom off its top, both lost as many in about 70%. The counts of broken bonds differed by 28% of their mean. Bonds are judged by distance."], "members": [{"member": "Si(100)-(2×1), with one Br on each dimer atom", "note": "One k-point couples the damage to its periodic images, so each method's value includes +0.09 eV, by which a shifted 2×2 mesh changes r²SCAN's on the same structures.", "r²SCAN": 6.33, "r²SCAN+rVV10": 6.41, "PBEsol": 6.01, "RPBE": 5.98}, {"member": "Si(100)-(2×1), with one Cl on each dimer atom", "note": "The impact reaches the slab's back, so the slab wasn't relaxed. Its own record lists a doubt."}, {"member": "Si(100)-(2×1), with one F on each dimer atom", "note": "One k-point couples the damage to its periodic images, so each method's value includes +0.32 eV, by which a shifted 2×2 mesh changes r²SCAN's on the same structures.", "r²SCAN": 6.28, "r²SCAN+rVV10": 6.12, "PBEsol": 5.37, "RPBE": 6.07}, {"member": "Si(100)-(2×1), with one H on each dimer atom", "note": "The impact reaches the slab's back, so the slab wasn't relaxed. Its own record lists a doubt."}, {"member": "bare Si(100), with buckled dimers (p(2×2))", "note": "One k-point couples the damage to its periodic images, so each method's value includes +1.43 eV, by which a shifted 2×2 mesh changes r²SCAN's on the same structures. Its own record lists a doubt.", "r²SCAN": 11.71, "r²SCAN+rVV10": 11.56, "PBEsol": 9.43, "RPBE": 10.31}, {"member": "Si(100)-(2×1), with one H on each dimer atom, after adding 5.1 HF per nm²", "note": "The impact reaches the slab's back, so the slab wasn't relaxed. Its own record lists a doubt."}, {"member": "bare Si(100), with buckled dimers (p(2×2)), after adding 10.2 Cl per nm²", "note": "One k-point couples the damage to its periodic images, so each method's value includes +0.57 eV, by which a shifted 2×2 mesh changes r²SCAN's on the same structures. Its own record lists a doubt.", "r²SCAN": 7.8, "r²SCAN+rVV10": 7.71, "PBEsol": 6.84, "RPBE": 7.55}, {"member": "bare Si(100), with buckled dimers (p(2×2)), after adding 13.5 F per nm²", "note": "One k-point couples the damage to its periodic images, so each method's value includes +0.30 eV, by which a shifted 2×2 mesh changes r²SCAN's on the same structures. Its own record lists a doubt.", "r²SCAN": 11.01, "r²SCAN+rVV10": 11.16, "PBEsol": 9.38, "RPBE": 9.62}], "agreement": {"margin": 0.3, "all methods": {"on_each_member's_sign": {"agree": 5, "disagree": 0}, "on_each_pair's_order": {"agree": 8, "disagree": 0, "too_close_to_tell": 2}}, "r²SCAN+rVV10 against r²SCAN": {"on_each_member's_sign": {"agree": 5, "disagree": 0}, "on_each_pair's_order": {"agree": 9, "disagree": 0, "too_close_to_tell": 1}, "mean_difference": -0.034, "mean_absolute_difference_as_percent_of_the_mean_size": 1.5, "mean_absolute_difference_in_changes_between_members_as_percent_of_their_mean_size": 5.5}, "PBEsol against r²SCAN": {"on_each_member's_sign": {"agree": 5, "disagree": 0}, "on_each_pair's_order": {"agree": 8, "disagree": 0, "too_close_to_tell": 2}, "mean_difference": -1.22, "mean_absolute_difference_as_percent_of_the_mean_size": 14.1, "mean_absolute_difference_in_changes_between_members_as_percent_of_their_mean_size": 29.9}, "RPBE against r²SCAN": {"on_each_member's_sign": {"agree": 5, "disagree": 0}, "on_each_pair's_order": {"agree": 9, "disagree": 0, "too_close_to_tell": 1}, "mean_difference": -0.72, "mean_absolute_difference_as_percent_of_the_mean_size": 8.3, "mean_absolute_difference_in_changes_between_members_as_percent_of_their_mean_size": 22.7}}}]}